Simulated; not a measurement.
{"formula": "InSiTe", "space_group": "R-3m", "property": "orbital make-up of the electronic states", "method": {"name": "r²SCAN+rVV10, with Löwdin's projections of the states", "program": "our DFT code", "known_error": "In our tests on 61 crystals, our DFT code and VASP agreed within 0.05 eV on a centre and 1 point on a share nine times in ten, but another choice of orbitals often changes a share by 10 to 60% of itself, and typically moves a centre by 0.1 eV, or by 0.3 for an early metal's d and 0.7 for a metal's p."}, "notes": ["Our DFT code projects the states on free atoms' orbitals, made orthogonal by Löwdin's method, and our own script averages over energy, so counts and shares are approximate.", "A shell's centre is the mean energy of the middle 80% of its filled states, over all its element's atoms, and its marks are the means around their 10% and 90% points. Its count includes its share of the bonds, so a formally empty shell has one too.", "Energies are from the valence-band top, and states are counted down to −17 eV. A shell may have gaps between its marks, so its centre is a mean and needn't be a level. Weight in a distant band can pull a mark far out, and the centre too.", "The shares of the highest filled and the lowest empty state are means over any states that are degenerate with them. Those within 0.3 eV can differ, since a flatter band nearby can outweigh that state.", "These states are calculated without spin–orbit coupling, which would split In 5p and Te 5p.", "The remaining notes are on the crystal's structure and ground state.", "Without spin–orbit coupling, a narrow gap in r²SCAN+rVV10 of a compound of Sb, Te, Hg or Tl can be too wide as well as too narrow.", "With spin–orbit coupling a gap in r²SCAN+rVV10 is usually too narrow, so it needn't be nearer the real one than the gap without."], "caution": "Some of these results are doubtful; see the notes after them.", "values": {"filled_shells": {"In 5s": {"electrons_per_atom": 1.1, "centre_eV": -6.17, "lower_mark_eV": -11.1, "upper_mark_eV": -3.1}, "In 5p": {"electrons_per_atom": 1.8, "centre_eV": null, "lower_mark_eV": null, "upper_mark_eV": -1.5}, "Si 3p": {"electrons_per_atom": 2.8, "centre_eV": -3.63, "lower_mark_eV": null, "upper_mark_eV": -1.6}, "Te 5s": {"electrons_per_atom": 1.7, "centre_eV": -11.13, "lower_mark_eV": -12.5, "upper_mark_eV": -6.5}, "Te 5p": {"electrons_per_atom": 4.3, "centre_eV": -2.74, "lower_mark_eV": -5.6, "upper_mark_eV": -1.2}}, "shares_within_0.3_eV_of_the_valence_band_top_percent": {"Te 5p": 47, "Si 3p": 29, "In 5p": 14, "In 5s": 5, "Te 5s": 2, "the rest": 4}, "shares_within_0.3_eV_of_the_conduction_band_bottom_percent": {"Si 3p": 41, "Te 5p": 6, "In 5s": 4, "In 5p": 3, "the rest": 47}, "shares_of_the_highest_filled_state_percent": {"Te 5p": 46, "Si 3p": 29, "In 5p": 15, "In 5s": 4, "Te 5s": 2, "the rest": 4}, "shares_of_the_lowest_empty_state_percent": {"Si 3p": 26, "Te 5p": 1, "the rest": 73}}, "structure": {"cell": {"a": 4.104, "c": 36.788}, "sites": [["In", "6c", 0, 0, 0.2463], ["Si", "6c", 0, 0, 0.1761], ["Te", "6c", 0, 0, 0.3799]], "relaxed_in": "r²SCAN+rVV10", "starting_structure": "a guess, made by putting other elements into a structure that a learned potential had relaxed, and scaling its cell"}, "ground_state": {"method": "r²SCAN+rVV10", "program": "our DFT code", "energy_above_hull_meV_per_atom": 100, "magnetic_order": "none"}, "notes_on_the_results": {"notes": ["Part of In 5p lies far down, among the s bands, which pull its lower mark down to −11.4 eV, and can pull its centre too, which comes out at −4.54 eV, so neither is given as a value.", "Part of Si 3p lies far down, among the s bands, which pull its lower mark down to −7.9 eV, so that isn't given as a value.", "The rest of the states lies in shells that aren't named, such as most elements' outer s, or in no orbital, as between the atoms. At the conduction-band bottom it is so large that the named shells are a poor description.", "The remaining notes are on the crystal's structure and ground state.", "The crystal's relaxation moved far from the starting structure."]}, "run_times": {"this_property": ["Our DFT code, r²SCAN+rVV10 single point with density of states (6 atoms, 8×8×8 k-mesh, 16×16×16 k-mesh for the density of states): 18 s on 16 vCPUs (AMD EPYC)."]}}